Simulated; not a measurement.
{"series": "Single impacts of H on a monolayer of MoS₂, along the normal, aimed at a point 0.1 Å from the highest Mo atom", "what_changes": "the impact's energy", "about": "These values are gathered from the members' own records, and the series may have further members that aren't given here. A pair of members is compared in the methods that have both. The methods disagree on it if two put it in opposite orders, each by more than any stated margin, and it's otherwise too close to tell if one is within that margin. Signs are counted likewise. A percentage is null where the mean size is within the margin. Agreement between methods doesn't show that they're right.", "quantities": [{"quantity": "the share of its energy that the projectile takes away, in %", "methods_and_checks": ["Each value is from one trajectory of a neutral atom into a slab at rest, by Born–Oppenheimer dynamics in VASP in the functional that is named. It hasn't been checked against measurements. The periodic cells are small, which can change what leaves and the damage. Such cells were tested against much larger ones with Ar, on a learned potential. Where either cell lost an atom off its top, both lost as many in about 70%. The counts of broken bonds differed by 28% of their mean. Bonds are judged by distance."], "members": [{"member": "5 eV", "note": "In r²SCAN: The H is reflected, and keeps 4.70 eV (94.0% of its energy). Nothing else leaves within 86 fs. No bond is left broken or new.", "r²SCAN": 94.0}, {"member": "25 eV", "note": "In r²SCAN: The H is reflected, and keeps 23.96 eV (95.8% of its energy). Nothing else leaves within 75 fs. No bond is left broken or new.", "r²SCAN": 95.8}]}, {"quantity": "the projectile's greatest depth beneath the host's highest atom, in Å", "methods_and_checks": ["Each value is from one trajectory of a neutral atom into a slab at rest, by Born–Oppenheimer dynamics in VASP in the functional that is named. It hasn't been checked against measurements."], "members": [{"member": "5 eV", "r²SCAN": 0.45}, {"member": "25 eV", "r²SCAN": 0.77}]}, {"quantity": "the greatest kinetic energy of any of the slab's atoms, in eV", "methods_and_checks": ["Each value is from one trajectory of a neutral atom into a slab at rest, by Born–Oppenheimer dynamics in VASP in the functional that is named. It hasn't been checked against measurements."], "members": [{"member": "5 eV", "r²SCAN": 0.22}, {"member": "25 eV", "r²SCAN": 1.02}]}, {"quantity": "the potential energy at the step with the greatest force on the projectile, in eV", "methods_and_checks": ["Single points in VASP on structures from one r²SCAN trajectory for each member, counted from the slab at rest and the projectile far away. All the methods share those structures, and what an impact leaves is partly chance, so their agreement doesn't make a jump between members a trend. No such energy has been checked against a measurement."], "members": [{"member": "5 eV", "r²SCAN": 4.93, "r²SCAN+rVV10": 4.9, "PBEsol": 4.72, "RPBE": 5.14}, {"member": "25 eV", "r²SCAN": 24.51, "r²SCAN+rVV10": 24.49, "PBEsol": 24.42, "RPBE": 24.77}], "agreement": {"margin": 0.2, "all methods": {"on_each_member's_sign": {"agree": 2, "disagree": 0}, "on_each_pair's_order": {"agree": 1, "disagree": 0}}, "r²SCAN+rVV10 against r²SCAN": {"on_each_member's_sign": {"agree": 2, "disagree": 0}, "on_each_pair's_order": {"agree": 1, "disagree": 0}, "mean_difference": -0.025, "mean_absolute_difference_as_percent_of_the_mean_size": 0.2, "mean_absolute_difference_in_changes_between_members_as_percent_of_their_mean_size": 0.1}, "PBEsol against r²SCAN": {"on_each_member's_sign": {"agree": 2, "disagree": 0}, "on_each_pair's_order": {"agree": 1, "disagree": 0}, "mean_difference": -0.15, "mean_absolute_difference_as_percent_of_the_mean_size": 1.0, "mean_absolute_difference_in_changes_between_members_as_percent_of_their_mean_size": 0.6}, "RPBE against r²SCAN": {"on_each_member's_sign": {"agree": 2, "disagree": 0}, "on_each_pair's_order": {"agree": 1, "disagree": 0}, "mean_difference": 0.235, "mean_absolute_difference_as_percent_of_the_mean_size": 1.6, "mean_absolute_difference_in_changes_between_members_as_percent_of_their_mean_size": 0.3}}}]}